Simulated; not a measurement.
{"material": "amorphous Si₆₁Al₃₉ oxynitride with 23% N", "family": "silicate, aluminate and oxynitride glasses", "design": {"Al": 39, "Mg": 0, "Sr": 0, "La": 0, "Y": 0, "Sc": 0, "Ta": 0, "Ti": 0, "nitrogen": 23}, "nominal_atomic_percent": {"Si": 23.29, "Al": 14.89, "O": 47.6, "N": 14.22}, "method": "One small cell of this glass, which a learned potential quenched from the melt. r²SCAN in the DFT code relaxed the atoms without spin, in a cell whose volume the potential had set, and HSE06 was run on the result. A gap lies between a cell's highest filled and lowest empty levels at Γ, so tail and defect states count. The formation energy is from the elements' crystals and O₂ and N₂ molecules, with no correction. The quench is many orders of magnitude faster than any real melt's, and the glass has no hydrogen or pores, so a deposited film may be denser or lighter. This composition may crystallise, unmix or lose nitrogen when it is really melted.", "check_against_measurements": "None of these values has been checked against measurements.", "atoms_in_the_cell": {"Al": 12, "N": 12, "O": 38, "Si": 19}, "shows_crystalline_order": false, "formation_energy_ev_per_atom": -2.485, "r2scan_gap_ev": 3.577, "hse06_gap_ev": 4.536, "relaxation": {"converged": true, "steps": 9, "energy_change_ev": -0.075, "largest_force_left_ev_per_angstrom": 0.014}, "structure_from_the_learned_potential": {"cubic_cell_side_angstrom": 10.077, "positions_angstrom": {"Al": [[7.138, 1.968, 8.63], [4.524, 4.97, 5.563], [0.701, 7.392, 8.654], [0.106, 1.177, 0.031], [7.134, 3.549, 4.122], [2.426, 6.203, 0.145], [7.472, 2.312, 1.654], [10.017, 3.09, 2.266], [5.273, 0.315, 3.036], [1.796, 4.771, 7.499], [0.103, 8.993, 2.556], [3.19, 7.231, 5.402]], "N": [[5.818, 1.308, 7.481], [0.922, 3.213, 7.038], [3.811, 1.492, 2.73], [1.822, 1.9, 0.625], [0.899, 1.753, 3.168], [9.42, 9.672, 4.073], [5.952, 5.459, 9.798], [2.385, 4.637, 9.284], [4.046, 3.896, 1.315], [4.283, 2.642, 9.27], [7.956, 9.9, 6.403], [7.951, 0.392, 9.226]], "O": [[8.397, 3.194, 2.967], [6.917, 0.494, 1.722], [3.006, 7.087, 1.482], [4.508, 8.899, 2.629], [8.926, 4.711, 5.991], [7.63, 6.314, 7.723], [2.429, 7.778, 3.974], [5.414, 4.98, 7.075], [2.872, 5.578, 6.199], [6.881, 2.516, 5.453], [4.08, 9.771, 8.858], [0.471, 4.72, 1.951], [6.058, 2.864, 2.771], [4.798, 6.635, 4.774], [5.174, 7.421, 8.218], [9.149, 2.308, 0.867], [2.503, 7.547, 8.872], [0.618, 6.632, 0.167], [9.452, 9.701, 1.039], [2.927, 1.414, 7.439], [6.69, 2.871, 0.108], [9.334, 2.229, 5.257], [3.334, 8.435, 6.618], [8.385, 2.803, 7.772], [1.903, 9.525, 2.172], [5.869, 0.311, 4.674], [6.093, 6.532, 2.316], [0.283, 0.852, 8.261], [6.771, 5.214, 4.445], [9.605, 8.526, 8.252], [9.88, 7.302, 2.516], [7.139, 7.969, 4.321], [9.109, 7.426, 5.783], [4.202, 3.879, 4.231], [0.359, 6.043, 7.548], [1.149, 0.675, 5.793], [7.187, 8.093, 0.503], [8.307, 5.778, 1.007]], "Si": [[6.253, 6.657, 3.933], [0.145, 1.051, 4.549], [9.348, 3.226, 6.555], [2.888, 3.221, 0.067], [6.042, 6.015, 8.135], [4.394, 3.104, 2.815], [4.324, 1.245, 8.251], [7.786, 9.61, 0.615], [6.849, 6.494, 0.879], [1.38, 1.583, 7.118], [3.82, 8.329, 8.135], [9.835, 6.084, 1.49], [8.94, 6.146, 6.744], [2.213, 1.199, 2.208], [8.852, 9.886, 7.896], [5.291, 3.817, 0.058], [6.568, 1.003, 5.963], [3.053, 8.25, 2.57], [8.392, 8.749, 5.109]]}}, "structure_relaxed_by_dft": {"cubic_cell_side_angstrom": 10.077, "positions_angstrom": {"Al": [[7.142, 1.977, 8.629], [4.526, 4.953, 5.577], [0.71, 7.402, 8.681], [0.084, 1.197, 0.001], [7.141, 3.548, 4.112], [2.436, 6.183, 0.17], [7.474, 2.311, 1.647], [10.018, 3.094, 2.245], [5.203, 0.323, 3.103], [1.792, 4.77, 7.508], [0.111, 8.998, 2.551], [3.183, 7.222, 5.41]], "N": [[5.829, 1.318, 7.484], [0.936, 3.207, 7.027], [3.782, 1.499, 2.751], [1.808, 1.909, 0.63], [0.871, 1.738, 3.147], [9.407, 9.674, 4.064], [5.945, 5.47, 9.795], [2.367, 4.628, 9.294], [4.039, 3.884, 1.316], [4.281, 2.647, 9.257], [7.975, 9.92, 6.389], [7.987, 0.407, 9.218]], "O": [[8.396, 3.201, 2.948], [6.961, 0.5, 1.703], [3.024, 7.069, 1.498], [4.51, 8.887, 2.668], [8.951, 4.721, 6.005], [7.617, 6.321, 7.702], [2.413, 7.761, 3.98], [5.417, 4.944, 7.091], [2.882, 5.577, 6.219], [6.868, 2.516, 5.436], [4.085, 9.77, 8.838], [0.483, 4.73, 1.961], [6.05, 2.845, 2.773], [4.804, 6.629, 4.8], [5.162, 7.409, 8.165], [9.144, 2.328, 0.843], [2.516, 7.525, 8.889], [0.624, 6.638, 0.186], [9.478, 9.697, 1.022], [2.948, 1.42, 7.405], [6.672, 2.879, 0.104], [9.333, 2.239, 5.251], [3.289, 8.439, 6.618], [8.392, 2.797, 7.759], [1.914, 9.518, 2.186], [5.832, 0.299, 4.716], [6.093, 6.526, 2.326], [0.297, 0.845, 8.234], [6.788, 5.216, 4.442], [9.607, 8.52, 8.238], [9.87, 7.311, 2.521], [7.137, 7.968, 4.331], [9.118, 7.428, 5.779], [4.204, 3.88, 4.238], [0.358, 6.054, 7.57], [1.155, 0.676, 5.766], [7.208, 8.094, 0.518], [8.301, 5.774, 1.027]], "Si": [[6.25, 6.654, 3.948], [0.13, 1.056, 4.542], [9.358, 3.232, 6.547], [2.878, 3.21, 0.066], [6.033, 6.01, 8.123], [4.395, 3.106, 2.826], [4.333, 1.254, 8.237], [7.805, 9.619, 0.608], [6.848, 6.495, 0.891], [1.405, 1.581, 7.086], [3.816, 8.329, 8.121], [9.83, 6.085, 1.5], [8.942, 6.157, 6.752], [2.195, 1.194, 2.205], [8.871, 9.894, 7.879], [5.274, 3.818, 0.056], [6.567, 1.017, 5.965], [3.057, 8.233, 2.586], [8.391, 8.75, 5.106]]}}, "run_times": ["a learned potential's quench at 7 K/ps in LAMMPS, 4 melts to a run, 4 runs (398 to 401 atoms): 4,077 to 4,146 s each on 4 vCPUs (AMD EPYC).", "a learned potential's quench of 6 small cells in LAMMPS (81 atoms): 240 s on 4 vCPUs (AMD EPYC).", "r²SCAN relaxation, 6 runs (79 to 81 atoms): 19 to 56 s each on 16 vCPUs (AMD EPYC, Intel Xeon).", "r²SCAN single point, 6 runs (79 to 81 atoms): 8 to 24 s each on 16 vCPUs (AMD EPYC, Intel Xeon).", "HSE06 single point, 6 runs (79 to 81 atoms): 10 to 20 s each on 16 vCPUs (AMD EPYC, Intel Xeon)."]}